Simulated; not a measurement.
{"formula": "BaAuSeF", "space_group": "Cmme", "property": "phonon spectrum", "method": {"name": "harmonic phonons by finite displacements in r²SCAN", "program": "The DFT code for the forces and phonopy 4.13 for the interpolation, with our own scripts for the force constants and sums", "known_error": "In our tests of r²SCAN on insulators without moments, the highest optical frequency at Γ, without any longitudinal shift, was typically 1.3% from the measured one (91 crystals) and the entropy at 298 K 1.2% (62), with nine in ten within about 6 and 4%, but one soft polar mode was 30% too low."}, "notes": ["The force constants are from frozen waves at 10 distinct wavevectors, on a superlattice that is at least 12 Å across.", "The LO–TO splitting is from Born charges and ε∞ found by perturbation theory with r²SCAN.", "The optical frequencies at Γ are without the shift of the longitudinal modes.", "The sums over the modes are given whether or not the crystal survives to each temperature, and leave out anharmonicity and thermal expansion.", "An instability between the calculated wavevectors could be missed, as could a weak one to a uniform strain.", "The Debye temperature is that of a Debye spectrum with the same mean frequency, and can lie far from the usual one, which rests on the sound waves.", "The dispersion's lines are in the reciprocal axes of the conventional cell, and run from Γ up to the wave that doubles the primitive cell. A point with * is interpolated, which is least sure for the lowest branches, and can make a real mode imaginary. At ζ = 0 the longitudinal modes have their shift for that direction.", "Wavevectors q are in the reciprocal axes of the conventional cell.", "The values leave out spin–orbit coupling.", "The remaining notes are on the crystal's structure and ground state.", "In our tests on compounds of Rh, Ir, Pd, Pt or Au with oxygen or a halogen, the gap in r²SCAN was typically 30 to 50% narrower than HSE06's, which may itself be too wide.", "With spin–orbit coupling a gap in r²SCAN is usually too narrow, so it needn't be nearer the real one than the gap without."], "values": {"has_imaginary_modes": false, "highest_frequency_cm-1": 318, "optical_frequencies_at_gamma_cm-1": [41, 43, 52, 59, 59, 68, 69, 84, 109, 111, 121, 172, 189, 196, 200, 203, 207, 209, 228, 231, 261], "highest_longitudinal_frequency_at_gamma_cm-1": 318, "frequencies_at_zone_boundary_cm-1": {"q = (0, 0, 1/2)": [21, 25, 32, 39, 42, 46, 56, 66, 67, 68, 86, 99, 118, 123, 173, 189, 198, 200, 203, 204, 228, 231, 233, 318], "q = (1/2, 1/2, 1/2)": [35, 35, 42, 42, 48, 48, 68, 68, 75, 75, 102, 102, 128, 128, 186, 186, 198, 198, 211, 211, 226, 226, 241, 241], "q = (1/2, 1/2, 0)": [36, 36, 40, 40, 53, 53, 71, 71, 75, 75, 101, 101, 125, 125, 183, 183, 205, 205, 213, 213, 219, 219, 244, 244], "q = (1, 0, 0)": [37, 44, 46, 49, 52, 62, 67, 79, 80, 85, 95, 114, 126, 144, 177, 181, 184, 192, 194, 199, 219, 222, 268, 269], "q = (1, 0, 1/2)": [37, 42, 47, 48, 51, 64, 73, 82, 82, 83, 84, 124, 126, 140, 175, 177, 184, 192, 199, 206, 212, 222, 267, 267]}, "dispersion_cm-1": {"(ζ, 0, 0)": {"ζ = 0": [0, 0, 0, 41, 43, 51, 59, 59, 68, 69, 84, 111, 119, 121, 172, 195, 200, 203, 207, 209, 228, 231, 231, 261], "ζ = 1/4*": [18, 21, 29, 40, 50, 58, 58, 62, 67, 81, 92, 107, 110, 123, 173, 193, 199, 199, 206, 211, 224, 233, 240, 255], "ζ = 1/2": [36, 36, 36, 40, 49, 61, 65, 71, 78, 93, 100, 107, 109, 122, 176, 189, 195, 196, 203, 207, 215, 235, 252, 254], "ζ = 3/4*": [36, 44, 44, 48, 48, 63, 71, 75, 76, 81, 107, 111, 121, 135, 179, 186, 187, 193, 195, 201, 218, 226, 263, 265], "ζ = 1": [37, 44, 46, 49, 52, 62, 67, 79, 80, 85, 95, 114, 126, 144, 177, 181, 184, 192, 194, 199, 219, 222, 268, 269]}, "(0, ζ, 0)": {"ζ = 0": [0, 0, 0, 41, 43, 51, 59, 63, 69, 71, 84, 109, 111, 121, 172, 189, 200, 203, 207, 209, 228, 231, 240, 261], "ζ = 1/4*": [20, 28, 32, 43, 44, 50, 62, 64, 66, 67, 93, 110, 115, 118, 174, 188, 200, 200, 208, 209, 223, 235, 247, 254], "ζ = 1/2": [31, 40, 43, 47, 49, 53, 56, 64, 78, 81, 95, 111, 117, 127, 181, 184, 192, 200, 208, 209, 214, 228, 256, 257], "ζ = 3/4*": [36, 42, 43, 50, 50, 58, 63, 72, 80, 91, 91, 113, 124, 139, 179, 184, 186, 192, 199, 209, 216, 220, 264, 265], "ζ = 1": [37, 44, 46, 49, 52, 62, 67, 79, 80, 85, 95, 114, 126, 144, 177, 181, 184, 192, 194, 199, 219, 222, 268, 269]}, "(0, 0, ζ)": {"ζ = 0": [0, 0, 0, 41, 43, 52, 59, 59, 68, 84, 84, 109, 111, 121, 172, 189, 195, 200, 203, 207, 228, 231, 233, 318], "ζ = 1/8*": [6, 10, 13, 39, 43, 52, 58, 61, 68, 82, 85, 106, 113, 121, 172, 189, 196, 200, 203, 207, 228, 231, 233, 318], "ζ = 1/4*": [11, 20, 26, 35, 43, 52, 55, 64, 68, 77, 85, 103, 115, 122, 173, 189, 197, 200, 203, 206, 228, 231, 233, 318], "ζ = 3/8*": [17, 28, 29, 35, 43, 50, 54, 67, 67, 70, 86, 100, 117, 123, 173, 189, 198, 200, 203, 205, 228, 231, 233, 318], "ζ = 1/2": [21, 25, 32, 39, 42, 46, 56, 66, 67, 68, 86, 99, 118, 123, 173, 189, 198, 200, 203, 204, 228, 231, 233, 318]}}, "density_of_states": {"bin_width_cm-1": 20, "percent_of_modes": [1, 10, 15, 14, 6, 7, 6, 0, 3, 12, 13, 6, 6, 2, 0, 0]}, "mean_frequency_cm-1": 130, "mean_frequency_by_element_cm-1": {"Ba": 94, "Au": 68, "Se": 145, "F": 213}, "debye_temperature_of_the_mean_frequency_K": 249, "widest_gap_cm-1": 28, "branch_groups": [{"branches": 14, "range_cm-1": [0, 144], "kinetic_energy_percent": {"Ba": 41, "Au": 37, "Se": 20}}, {"branches": 10, "range_cm-1": [172, 318], "kinetic_energy_percent": {"F": 58, "Se": 32}}], "zero_point_energy_meV_per_atom": 24.2, "vibrational_free_energy_meV_per_atom": {"50 K": 23, "100 K": 15, "200 K": -12, "298 K": -51, "600 K": -213, "1000 K": -488}, "vibrational_entropy_J_per_K_mol_atoms": {"50 K": 8.4, "100 K": 18.6, "200 K": 33.0, "298 K": 42.4, "600 K": 59.4, "1000 K": 72.1}, "isochoric_heat_capacity_J_per_K_mol_atoms": {"50 K": 11.2, "100 K": 18.2, "200 K": 22.8, "298 K": 23.9, "600 K": 24.7, "1000 K": 24.8}, "isochoric_specific_heat_at_298_K_J_per_g_K": 0.221, "mean_on_site_force_constant_N_per_m": {"Ba": 83, "Au": 95, "Se": 117, "F": 52}, "rms_displacement_along_one_axis_at_298_K_Å": {"Ba": 0.108, "Au": 0.143, "Se": 0.121, "F": 0.122}, "rms_displacement_along_one_axis_at_0_K_Å": {"Ba": 0.04, "Au": 0.043, "Se": 0.045, "F": 0.067}, "rms_displacement_by_axis_at_298_K_Å": {"Ba": {"a": 0.101, "b": 0.105, "c": 0.117}, "Au": {"a": 0.165, "b": 0.138, "c": 0.122}, "Se": {"a": 0.122, "b": 0.12, "c": 0.121}, "F": {"a": 0.12, "b": 0.12, "c": 0.126}}}, "structure": {"cell": {"a": 6.34, "b": 6.42, "c": 9.298}, "sites": [["Ba", "4g", 0, 0.25, 0.3456], ["Au", "4c", 0, 0, 0], ["Se", "4g", 0, 0.25, 0.7991], ["F", "4b", 0.25, 0, 0.5]], "relaxed_in": "r²SCAN", "starting_structure": "a guess, made by putting other elements into another crystal's structure, and relaxing or resizing it with learned potentials"}, "ground_state": {"method": "r²SCAN", "program": "dft", "energy_above_hull_meV_per_atom": 0, "magnetic_order": "none"}, "notes_on_the_results": {"notes": ["The zone's boundary is listed only where a wave doubles the cell. The softest mode there has 66% of its kinetic energy on Ba and 26% on Se, and moves the atoms mostly along a."]}, "run_times": {"this_property": ["r²SCAN single point, 11 runs (8 atoms, 128 k-points): 14 to 25 s each on 4 vCPUs (AMD EPYC), summing to 4.1 min.", "r²SCAN single point, 44 runs: from 12 s (16 atoms, 64 k-points) to 32 s (32 atoms, 32 k-points) on 16 vCPUs (AMD EPYC), summing to 15 min.", "r²SCAN DFPT permittivity and Born charges with their ground state (8 atoms, 72 k-points, further k-points of its own for the field's response): 39 s on 16 vCPUs (AMD EPYC).", "phonopy, phonon spectrum and thermal properties from given force constants (8 atoms): 2 s on 4 vCPUs (AMD EPYC).", "phonopy, phonon density of states from given force constants (8 atoms): 2 s on 4 vCPUs (AMD EPYC).", "phonopy, phonon dispersion from given force constants (8 atoms): 2 s on 4 vCPUs (AMD EPYC).", "Together these used 4.4 vCPU-hours."]}}